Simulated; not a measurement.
{"formula": "GdP7", "space_group": "P2_1/c", "property": "magnetic ordering temperature, exchange couplings and magnons", "method": {"name": "r²SCAN fit to collinear orders' energies, with a classical Monte Carlo", "program": "The DFT code and UppASD 6.0.2", "known_error": "Our tests had too few crystals with such spins to give its error."}, "notes": ["These values belong to the calculated collinear order, which may well not be the real one, and another order would have others.", "The couplings are from the energies of collinear orders, with the relaxed crystal held. 21 runs were made, in cells of up to 64 atoms. The k-meshes have 16 to 36 points.", "The model leaves out anisotropy, which can hold a collinear order against a small gain.", "The Curie–Weiss temperature is much rougher than an ordering temperature, and can have the wrong sign where couplings compete.", "A coupling's neighbours are the number of such pairs that an atom of its first site has, on average.", "With the same couplings, quantum spins S would have mean-field and Curie–Weiss temperatures (S + 1)/S times as large as these classical ones.", "The model leaves out the spins' dipolar energy, which matters where they order at a few kelvin.", "The remaining notes are on the crystal's structure and ground state.", "r²SCAN can choose the wrong magnetic order, or give one to a crystal that really has none."], "caution": "Some of these results are doubtful; see the notes after them.", "structure": {"cell": {"a": 6.832, "b": 11.576, "c": 10.103, "beta": 128.95}, "sites": [["Gd", "4e", 0.1114, 0.1521, 0.2162], ["P", "4e", 0.1647, 0.0128, 0.5056], ["P", "4e", 0.2564, 0.5971, 0.6724], ["P", "4e", 0.284, 0.7201, 0.2502], ["P", "4e", 0.3042, 0.6622, 0.0493], ["P", "4e", 0.3078, 0.0325, 0.909], ["P", "4e", 0.3079, 0.1906, 0.0279], ["P", "4e", 0.3613, 0.1151, 0.7379]], "relaxed_in": "r²SCAN", "starting_structure": "a guess, made by putting other elements into another crystal's structure, and relaxing or resizing it with learned potentials"}, "values": {"neel_temperature_K": null, "mean_field_temperature_K": null, "curie_weiss_temperature_K": -7.7, "model_keeps_the_order": false, "magnon_bandwidth_meV": null, "mean_spins_with_what_they_induce_μB": {"Gd": 7.0}, "chief_couplings": [{"pair": "Gd–Gd", "distance_Å": 5.04, "neighbours": 1, "spins": "opposed", "J_meV": -0.12}, {"pair": "Gd–Gd", "distance_Å": 5.54, "neighbours": 2, "spins": "opposed", "J_meV": -0.18}, {"pair": "Gd–Gd", "distance_Å": 5.83, "neighbours": 2, "spins": "opposed", "J_meV": -0.34}, {"pair": "Gd–Gd", "distance_Å": 6.13, "neighbours": 2, "spins": "parallel", "J_meV": -0.07}, {"pair": "Gd–Gd", "distance_Å": 6.83, "neighbours": 2, "spins": "parallel", "J_meV": -0.11}, {"pair": "Gd–Gd", "distance_Å": 7.44, "neighbours": 1, "spins": "opposed", "J_meV": -0.1}, {"pair": "Gd–Gd", "distance_Å": 7.59, "neighbours": 2, "spins": "parallel", "J_meV": -0.05}, {"pair": "Gd–Gd", "distance_Å": 7.65, "neighbours": 1, "spins": "opposed", "J_meV": -0.12}, {"pair": "Gd–Gd", "distance_Å": 7.87, "neighbours": 2, "spins": "parallel", "J_meV": -0.08}]}, "ground_state": {"method": "r²SCAN", "program": "dft", "energy_above_hull_meV_per_atom": 33, "magnetic_order": "antiferromagnetic", "kind_of_order_is_decided_in_this_method": false}, "notes_on_the_results": {"notes": ["They are fitted to E = −Σ J e·e over pairs of unit vectors, so a positive J favours parallel spins. There are 12 couplings, out to 9.4 Å, which take in those of longer bonds. Of the couplings, 3 are too small to tell from none, and taken as none. The fit misses the energies by 0.03 meV per spin, where those energies span 1.5 meV per spin. So large a misfit could hide weak couplings that matter, so the results are rough.", "All of one atom's couplings add up to: Gd +0.75 meV. In such a sum each counts as positive where it favours this order. In the model, parallel spins lie 1.4 meV per spin above this order, with the structure held.", "Cooled in UppASD, the model ends in another collinear order, 0.07 meV per spin below this order. That gain is 15.1% of the cooled state's energy. In that state the Gd–Gd pairs at 5.54 Å that are opposed in this order have a mean cosine of +1.00, and the Gd–Gd pairs at 6.83 Å that are parallel in this order have a mean cosine of −1.00.", "In a classical Monte Carlo (UppASD) the cooled state orders at 1.8 K, against 3.4 K in mean field. Since that state isn't the collinear order that was calculated, neither of its temperatures is given as a value.", "The remaining notes are on the crystal's structure and ground state.", "The magnetic order is undecided, since the lowest states are too close to rank with confidence.", "At its size, the gap in r²SCAN is typically 20 to 40% too narrow, by our tests, and can be under half the real one."]}, "run_times": {"this_property": ["r²SCAN single point, 21 runs (spin-polarised): from 22 s (64 atoms, 3×3×3 k-mesh) to 68 s (64 atoms, 20 k-points) on 16 vCPUs (Intel Xeon), summing to 13 min.", "UppASD, classical Heisenberg Monte Carlo temperature scan with the model's ground state (4 spins and 30 couplings per cell, supercells of some thousands of spins): 23 s on 16 vCPUs (Intel Xeon).", "Together these used 3.6 vCPU-hours."]}}